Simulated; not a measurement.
{"material": "P4/mmm MnIr(112) on F-43m InSb(110)", "family": "metals on semiconductors and insulators", "design": {"substrate": "InSb", "film": "MnIr", "fit": 1}, "method": "One abrupt interface between two stoichiometric slabs in vacuum, at 0 K, with the film strained to the substrate. Indices are on the axes of each space group's standard setting. Each crystal was relaxed beforehand in r²SCAN+rVV10 in VASP. The learned potential PET-MAD ranked its faces and endings, and with D3 chose the arrangement, and but for magnetic metals and some other magnets set the film's thinning and inner displacements and each slab's far face, which DFT holds as they are. r²SCAN+rVV10 in our DFT code (PAW, 480 eV, dipole correction) relaxed up to 6 Å on each side of the interface, and the same atoms of each slab alone, for up to three pairs of endings. The values are those of the pair with the highest work of separation less the cost of its two cuts, which is the potential's less what the bare slabs gain in DFT. Band edges are those of the unstrained bulk crystals in HSE06, plus any spin–orbit shift from r²SCAN in VASP, lined up by the atoms' potentials in each slab's middle, and followed to the interface along any field there.", "check_against_measurements": {"summary": "The barriers were compared with published measurements on 249 pairs, whatever face was measured and with a pair's two barriers related by its measured gap, and were 0.45 eV off for electrons and 0.53 for holes (root mean square), with the largest misses on wide gaps. Their differences between two substrates under one metal beat predicting none, though for electrons only narrowly without the gaps of over 5 eV, but those between two metals on one substrate didn't: they were 0.44 eV off against 0.38, though 70% of those measured at 0.2 eV or more had the right sign. The works were compared with those of 62 pairs, mostly from liquid drops on ceramics or glass and then raised by 28% (the median by which the solid metals' calculated surface energies exceed their liquids' measured surface tensions), and were 0.76 J/m² too high on average, most of all on nitrides, SiC and diamond, and their differences were worse than predicting none (1.04 against 0.54 J/m²). The dipole is unchecked. Where two metals' barriers were calculated to differ by 0.65 eV or more, the measured difference was typically a third of that, so a ranking of metals is the calculation's, and may not hold in real contacts. The 25 electron barriers that were calculated at 0.6 eV or less, with 1.5 eV or more for holes, were 0.5 eV too low on average. About a fifth of the library was added after this comparison: most of its magnets, ordered alloys and semimetals, every crystal of over 24 atoms, and those with Pr, Nd or a noble gas. Eleven electron barriers with those metals, seven of them Cr's, were then 0.77 eV off, or 0.43 without Cr on BN, which was 2.2 eV too low. Three more were stopped unfinished.", "properties": {"electron barrier": {"bar": "missed, with an error in a change of substrate of 0.63 eV, against a bar of 0.40 and 1.31 for predicting no change", "least_change_taken_as_resolved": "0.65 eV"}, "hole barrier": {"bar": "missed, with an error in a change of substrate of 0.80 eV, against a bar of 0.40 and 1.71 for predicting no change", "least_change_taken_as_resolved": "0.8 eV"}}, "failed": {"a barrier's change between two metals on one substrate": "an error of 0.44 eV, against a bar of 0.40 and 0.38 for predicting no change", "work of separation": "an error in a change of 1.04 J/m², against a bar of 0.45 and 0.54 for predicting no change"}}, "known_limit": "Against measurements of liquid metals on crystals with a gap, this method's works of separation did worse than predicting no change. They are those of ideal, clean faces, and can be many times the measured ones, above all on diamond, SiC and nitrides. Our DFT code often warns that a k-mesh, which is shifted off Γ, lacks the crystal's symmetry. For 107 bulk crystals with that warning, the HSE06 gaps were within 0.1 eV of VASP's. Its effect on the slabs is untested.", "warnings": ["r²SCAN often makes a magnetic metal's moments too large, as it may MnIr's.", "Nothing tests how far the two crystals would react in time, or whether this interface could be grown. Other faces, endings or oxygen contents can give very different values."], "caution": "Some of these results are doubtful; see the notes after them.", "substrate": {"formula": "InSb", "space_group": "F-43m", "lattice_lengths_A": [6.528, 6.528, 6.528], "face": "(110)", "cells_in_the_ending": 1, "outer_planes_before_relaxing": "InSb, InSb at 2.3 Å", "on_the_relaxed_bare_face": "each element's outermost atom lies at a depth of 0.0 Å for Sb and 0.8 Å for In", "hse06_gap_eV": 0.09, "r2scan_rvv10_gap_without_spin_orbit_coupling_eV": 0.09, "spin_orbit_coupling_included": true, "bare_ionisation_energy_eV": 4.59, "bare_electron_affinity_eV": 4.5}, "film": {"formula": "MnIr", "space_group": "P4/mmm", "lattice_lengths_A": [2.728, 2.728, 3.598], "face": "(112)", "cells_in_the_ending": 1, "outer_planes_before_relaxing": "MnIr, MnIr at 1.3 Å, MnIr at 2.6 Å", "on_the_relaxed_bare_face": "each element's outermost atom lies at a depth of 0.0 Å for Mn and 0.2 Å for Ir", "note": "The lattice lengths are the unstrained crystal's, and the bare levels the strained film's.", "bare_work_function_eV": 4.32}, "fit": "3 cells of MnIr(112) on 2 of InSb(110), with [20-1] along [001], in 60.3 Å² and 94 atoms; the film is strained by +1.0% and −2.3% in the plane and +0.7% along its normal", "values": {"electron_barrier_eV": -0.23, "hole_barrier_eV": 0.32, "work_of_separation_J_per_m2": 2.49, "shortest_distance_across_A": 2.64, "interface_dipole_eV": 0.05}, "standard_errors": {"electron_barrier_eV": 0.23, "hole_barrier_eV": 0.23, "interface_dipole_eV": 0.23}, "definitions": {"electron_barrier_eV": "The substrate's conduction edge less the Fermi level.", "hole_barrier_eV": "The Fermi level less the substrate's valence edge.", "work_of_separation_J_per_m2": "The energy to part the interface into two relaxed slabs, with the film still strained.", "shortest_distance_across_A": "The shortest distance between an atom of the substrate and one of the film.", "interface_dipole_eV": "How far joining raises the film's levels against the substrate's, from where a common vacuum level puts them.", "standard_errors": "Rough allowances for tied endings, a field in a slab, charge in r²SCAN's bands or a semimetal's gap on the k-mesh. They aren't statistical, and leave out the method's own error."}, "search": ["the learned potential PET-MAD, with D3's dispersion, relaxed 32 placings, and has a work of separation of 2.69 J/m² for this one", "InSb ends, before relaxing and in one cell of its face, in InSb, InSb at 2.3 Å", "MnIr ends, before relaxing and in one cell of its face, in MnIr, MnIr at 1.3 Å, MnIr at 2.6 Å", "MnIr's (112) is (101) on the fcc-like axes that are often used for it", "the potential has no spin, and was given V in place of Mn", "in the search, magnetic MnIr kept its bulk's structure throughout"], "other_endings": [], "bonding": "shortest distance across 2.64 Å (Ir–Sb, the film's atom first); contacts within 1.17 times their covalent radii and 0.7 Å of both atoms' shortest: Ir–Sb 8.3 per nm² at 2.64–2.95 Å, Ir–In 8.3 per nm² at 2.69–2.86 Å, Mn–Sb 8.3 per nm² at 2.72–2.98 Å, Mn–In 8.3 per nm² at 2.77–3.03 Å", "magnetism": ["bulk MnIr is antiferromagnetic, with 3.4 µB on Mn, which came lowest from 6 collinear starts in VASP's r²SCAN before it was relaxed, by 252 meV for each magnetic atom; longer and non-collinear orders weren't tried, and the real crystal's may differ", "in our DFT code's spheres, which differ from VASP's, its magnetic atoms nearest the interface have 3.8 µB on Mn, against 4.0 µB on Mn at the bare face; inside the slab they have 3.3 µB on Mn", "MnIr's cells are counted as magnetic ones, and its slab's moments needn't cancel", "with spins started as in the bulk, the joined cell has 13.5 µB, and its parts 11.9"], "moments_of_the_structures_atoms_bohr_magnetons": [0.0, 0.0, -0.0, 0.0, 0.0, 0.0, -0.0, 0.0, 0.0, 0.0, 0.0, 0.0, 0.0, 0.0, 0.0, 0.01, 0.01, 0.0, -0.01, -0.04, -0.0, 0.0, 0.0, -0.0, -0.0, 0.0, 0.0, -0.0, -0.0, 0.0, 0.0, -0.0, -0.0, 0.0, 0.0, -0.0, 0.0, 0.03, -0.02, -0.05, 3.98, -0.01, -3.52, 0.05, 3.37, -0.03, -3.38, 0.02, 3.3, -0.06, -3.36, 0.02, 3.41, -0.02, -3.41, 0.16, 3.75, 0.06, 3.98, -0.01, -3.52, 0.06, 3.37, -0.03, -3.38, 0.03, 3.31, -0.06, -3.34, 0.03, 3.41, 0.02, -3.48, 0.11, 3.82, 0.07, 3.98, 0.0, -3.52, 0.06, 3.37, -0.03, -3.37, 0.02, 3.31, -0.04, -3.33, 0.02, 3.38, -0.03, -3.39, 0.15, 3.77, 0.06], "structure": {"cell_A": [[0.0, 6.528, 0.0], [-9.231, 0.0, 0.0], [0.0, 0.0, 48.0]], "symbols": "In Sb In Sb In Sb In Sb In Sb In Sb In Sb In Sb In Sb In Sb In Sb In Sb In Sb In Sb In Sb In Sb In Sb In Sb In Sb In Sb Mn Ir Mn Ir Mn Ir Mn Ir Mn Ir Mn Ir Mn Ir Mn Ir Mn Ir Mn Ir Mn Ir Mn Ir Mn Ir Mn Ir Mn Ir Mn Ir Mn Ir Mn Ir Mn Ir Mn Ir Mn Ir Mn Ir Mn Ir Mn Ir Mn Ir Mn Ir Mn Ir", "substrate_atoms": 40, "positions_from_the_learned_potential_A": [[-2.31, 3.73, 8.07], [-4.62, 5.1, 7.25], [-4.61, 6.47, 9.75], [-2.3, 1.58, 9.85], [-2.31, 3.26, 12.12], [-4.62, 4.9, 12.12], [-4.62, 0.0, 14.43], [-2.31, 1.63, 14.43], [-2.31, 3.26, 16.74], [-4.62, 4.9, 16.74], [-4.62, 0.0, 19.05], [-2.31, 1.63, 19.05], [-2.31, 3.26, 21.35], [-4.62, 4.9, 21.35], [-4.62, 0.0, 23.66], [-2.31, 1.63, 23.66], [-2.34, 3.27, 25.93], [-4.64, 4.89, 25.95], [-4.26, 5.96, 28.49], [-2.5, 2.03, 28.53], [-6.93, 3.73, 8.07], [-9.23, 5.1, 7.25], [-9.22, 6.47, 9.75], [-6.92, 1.58, 9.85], [-6.92, 3.26, 12.12], [0.0, 4.9, 12.12], [0.0, 0.0, 14.43], [-6.92, 1.63, 14.43], [-6.92, 3.26, 16.74], [0.0, 4.9, 16.74], [0.0, 0.0, 19.05], [-6.92, 1.63, 19.05], [-6.92, 3.26, 21.35], [0.0, 4.9, 21.35], [0.0, 0.0, 23.66], [-6.92, 1.63, 23.66], [-6.99, 3.3, 25.92], [-0.05, 4.93, 25.99], [-8.75, 6.11, 28.5], [-7.14, 1.95, 28.53], [-5.32, 1.23, 40.75], [-6.86, 5.59, 40.75], [-9.11, 5.66, 39.42], [-7.57, 1.31, 39.42], [-6.75, 5.74, 38.1], [-5.21, 1.39, 38.1], [-7.47, 1.46, 36.77], [-9.01, 5.81, 36.77], [-5.11, 1.54, 35.45], [-6.64, 5.89, 35.45], [-8.9, 5.96, 34.12], [-7.36, 1.61, 34.12], [-6.54, 6.04, 32.8], [-5.0, 1.69, 32.8], [-7.25, 1.76, 31.47], [-8.79, 6.12, 31.47], [-7.97, 4.02, 30.15], [-6.43, 6.19, 30.15], [-8.4, 3.41, 40.75], [-0.7, 1.23, 40.75], [-2.96, 1.31, 39.42], [-1.42, 3.49, 39.42], [-0.6, 1.39, 38.1], [-8.29, 3.56, 38.1], [-1.31, 3.64, 36.77], [-2.85, 1.46, 36.77], [-8.18, 3.71, 35.45], [-0.49, 1.54, 35.45], [-2.74, 1.61, 34.12], [-1.21, 3.79, 34.12], [-0.38, 1.69, 32.8], [-8.08, 3.86, 32.8], [-1.1, 3.94, 31.47], [-2.64, 1.76, 31.47], [-1.81, 6.19, 30.15], [-0.28, 1.84, 30.15], [-2.24, 5.59, 40.75], [-3.78, 3.41, 40.75], [-6.04, 3.49, 39.42], [-4.5, 5.66, 39.42], [-3.67, 3.56, 38.1], [-2.14, 5.74, 38.1], [-4.39, 5.81, 36.77], [-5.93, 3.64, 36.77], [-2.03, 5.89, 35.45], [-3.57, 3.71, 35.45], [-5.82, 3.79, 34.12], [-4.28, 5.96, 34.12], [-3.46, 3.86, 32.8], [-1.92, 6.04, 32.8], [-4.18, 6.12, 31.47], [-5.71, 3.94, 31.47], [-4.89, 1.84, 30.15], [-3.35, 4.02, 30.15]], "relaxed_positions_A": [[-2.31, 3.73, 8.07], [-4.62, 5.1, 7.25], [-4.61, 6.47, 9.75], [-2.3, 1.58, 9.85], [-2.31, 3.26, 12.12], [-4.62, 4.9, 12.12], [-4.62, 0.0, 14.43], [-2.31, 1.63, 14.43], [-2.31, 3.26, 16.74], [-4.62, 4.9, 16.74], [-4.62, 0.0, 19.05], [-2.31, 1.63, 19.05], [-2.31, 3.26, 21.35], [-4.62, 4.9, 21.35], [-4.62, 0.0, 23.66], [-2.31, 1.63, 23.66], [-2.32, 3.28, 25.94], [-4.64, 4.89, 25.93], [-4.3, 5.9, 28.52], [-2.47, 2.16, 28.59], [-6.93, 3.73, 8.07], [-9.23, 5.1, 7.25], [-9.22, 6.47, 9.75], [-6.92, 1.58, 9.85], [-6.92, 3.26, 12.12], [0.0, 4.9, 12.12], [0.0, 0.0, 14.43], [-6.92, 1.63, 14.43], [-6.92, 3.26, 16.74], [0.0, 4.9, 16.74], [0.0, 0.0, 19.05], [-6.92, 1.63, 19.05], [-6.92, 3.26, 21.35], [0.0, 4.9, 21.35], [0.0, 0.0, 23.66], [-6.92, 1.63, 23.66], [-6.95, 3.26, 25.97], [-0.02, 4.92, 26.01], [-8.79, 6.06, 28.56], [-7.18, 1.94, 28.58], [-5.34, 1.25, 40.75], [-6.87, 5.6, 40.75], [-9.13, 5.68, 39.42], [-7.59, 1.33, 39.42], [-6.77, 5.75, 38.1], [-5.23, 1.4, 38.1], [-7.48, 1.48, 36.77], [-9.02, 5.83, 36.77], [-5.12, 1.55, 35.45], [-6.66, 5.9, 35.45], [-8.92, 5.98, 34.1], [-7.38, 1.63, 34.13], [-6.57, 6.05, 32.8], [-5.02, 1.71, 32.8], [-7.28, 1.76, 31.49], [-8.83, 6.11, 31.42], [-7.92, 3.99, 30.19], [-6.44, 6.24, 30.12], [-8.41, 3.43, 40.75], [-0.72, 1.25, 40.75], [-2.97, 1.33, 39.42], [-1.44, 3.5, 39.42], [-0.61, 1.4, 38.1], [-8.31, 3.58, 38.1], [-1.33, 3.65, 36.77], [-2.87, 1.48, 36.77], [-8.2, 3.73, 35.45], [-0.51, 1.55, 35.45], [-2.76, 1.62, 34.12], [-1.21, 3.8, 34.12], [-0.39, 1.69, 32.77], [-8.09, 3.87, 32.8], [-1.11, 3.93, 31.42], [-2.65, 1.79, 31.51], [-1.91, 6.21, 30.14], [-0.3, 1.83, 30.07], [-2.26, 5.6, 40.75], [-3.8, 3.43, 40.75], [-6.05, 3.5, 39.42], [-4.51, 5.68, 39.42], [-3.69, 3.58, 38.1], [-2.15, 5.75, 38.1], [-4.41, 5.83, 36.77], [-5.94, 3.65, 36.77], [-2.04, 5.9, 35.45], [-3.58, 3.73, 35.45], [-5.84, 3.81, 34.11], [-4.3, 5.99, 34.13], [-3.48, 3.87, 32.84], [-1.95, 6.04, 32.8], [-4.22, 6.15, 31.48], [-5.7, 3.99, 31.48], [-4.9, 1.88, 30.12], [-3.38, 4.04, 30.22]], "largest_force_eV_per_A": 0.039}, "notes_on_the_results": {"warnings": ["r²SCAN inverts InSb's bands, at least with spin–orbit coupling, so its shifts are those of its p and s levels at Γ, which were told apart once beforehand. Its edges are less sure for that.", "The Fermi level has reached r²SCAN's own conduction band, whose carriers hold it back, so the barriers are less sure. The edges are read just behind the relaxed atoms.", "A negative barrier's size isn't reliable, since the edges were corrected after the charge had settled, and the k-mesh misses the band's extremum. It means that there is little or no barrier, and that the other is about the gap."]}, "run_times": ["structure search with the learned potential PET-MAD and D3 (94 atoms): 156 s on 16 vCPUs (AMD EPYC).", "r²SCAN+rVV10 potentials and edges of a bulk crystal in our DFT code (2 atoms): 5 s on 16 vCPUs (AMD EPYC).", "HSE06 band edges of a bulk crystal in our DFT code (2 atoms): 6 s on 16 vCPUs (AMD EPYC).", "r²SCAN+rVV10 relaxation of a slab in our DFT code, 3 runs (40 to 94 atoms): 71 to 1,480 s each on 16 vCPUs (AMD EPYC, Intel Xeon).", "r²SCAN+rVV10 single point of a slab in our DFT code (94 atoms): 840 s on 60 vCPUs (Intel Xeon).", "r²SCAN+rVV10 single point of a slab in our DFT code, 2 runs (40 to 54 atoms): 77 to 174 s each on 16 vCPUs (AMD EPYC, Intel Xeon)."]}